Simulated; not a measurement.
{"formula": "LiBa3TaO6", "space_group": "R-3c", "property": "Bader charges", "method": {"name": "r²SCAN, with Bader's analysis of the density", "program": "our DFT code", "known_error": "In our tests on over 100 crystals, our DFT code's and VASP's mean charges of an element differed by 0.01 e in the median, and by about 0.3 e at most, in perchlorates, where our DFT code's match a calculation with all the electrons."}, "notes": ["A Bader charge is not an oxidation state: in a salt it's usually smaller, and in an alloy it also counts how the atoms share the space.", "Our own script averages the atoms' charges, and gives any maximum of the density on a bond between two like atoms of a non-metal or metalloid to those atoms.", "The values leave out spin–orbit coupling.", "The remaining notes are on the crystal's structure and ground state.", "In a wide-gap oxide of Ti, V, Nb, Ta, Mo or W, the gap in r²SCAN is typically 0 to 15% below the measured edge of absorption, by our tests."], "values": {"mean_charges_e": {"Li": 0.91, "Ba": 1.55, "Ta": 2.93, "O": -1.41}, "mean_basin_volumes_Å3": {"Li": 3.8, "Ba": 23.7, "Ta": 8.9, "O": 15.6}}, "structure": {"cell": {"a": 10.331, "c": 11.512}, "sites": [["Li", "6a", 0, 0, 0.25], ["Ba", "18e", 0.3517, 0, 0.25], ["Ta", "6b", 0, 0, 0], ["O", "36f", 0.0204, 0.1661, 0.3973]], "relaxed_in": "r²SCAN", "starting_structure": "a guess, made by putting other elements into another crystal's structure, and relaxing or resizing it with learned potentials"}, "ground_state": {"method": "r²SCAN", "program": "our DFT code", "energy_above_hull_meV_per_atom": 0, "magnetic_order": "none"}, "run_times": {"this_property": ["Our DFT code, r²SCAN single point with Bader charges (22 atoms, 128 k-points): 52 s on 4 vCPUs (Intel Xeon)."]}}